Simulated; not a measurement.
{"formula": "Au3SbS3", "space_group": "R3c", "property": "elastic stiffness", "method": {"name": "r²SCAN, from the stresses under strains of about 1% with the atoms relaxed, at 0 K", "program": "dft", "known_error": "In our tests of r²SCAN on semiconductors and insulators without moments, the bulk modulus was typically 6% from the measured one (167 crystals), and the shear modulus 4%, mostly too high (57)."}, "notes": ["The constants are the independent ones, in Voigt's notation, with x along a and y in the plane of a and b.", "The first three moduli are a polycrystal's, as Hill's means of Reuss's and Voigt's bounds, and they give the sound speeds and the Debye temperature. The hydrostatic bulk modulus is a single crystal's, in the limit of zero pressure. The minimum conductivity is Cahill's estimate of what vibrations alone would carry in the same solid fully disordered, at high temperature, and isn't the crystal's.", "An elastically stable crystal can still have unstable vibrations.", "The values leave out spin–orbit coupling.", "The remaining notes are on the crystal's structure and ground state.", "The gap in r²SCAN is typically 20 to 30% too narrow, by our tests."], "caution": "The crystal's structure or ground state is in some doubt; see the notes after the results.", "values": {"bulk_modulus_GPa": 31.9, "shear_modulus_GPa": 14.2, "young_modulus_GPa": 37.1, "poisson_ratio": 0.31, "elastically_stable": true, "elastic_constants_GPa": {"C11": 44.8, "C12": 19.1, "C13": 27.8, "C33": 52.1, "C44": 19.5, "C14": 1.5}, "density_g_per_cm3": 8.37, "hydrostatic_bulk_modulus_GPa": 31.4, "bulk_modulus_bounds_GPa": [31.4, 32.3], "shear_modulus_bounds_GPa": [13.6, 14.8], "universal_anisotropy_index": 0.49, "bulk_over_shear_modulus": 2.24, "young_moduli_along_x_y_z_GPa": [29.2, 29.2, 27.9], "linear_compressibilities_along_x_y_z_per_TPa": [13.6, 13.6, 4.65], "longitudinal_sound_speed_km_per_s": 2.46, "transverse_sound_speed_km_per_s": 1.3, "mean_sound_speed_km_per_s": 1.46, "debye_temperature_K": 153, "minimum_lattice_thermal_conductivity_W_per_m_K": 0.35}, "structure": {"cell": {"a": 10.952, "c": 9.267}, "sites": [["Au", "18b", 0.0628, 0.281, 0], ["Sb", "6a", 0, 0, 0.3147], ["S", "18b", 0.2102, 0.4445, 0.831]], "relaxed_in": "r²SCAN", "starting_structure": "a guess, made by putting other elements into another crystal's structure, and relaxing or resizing it with learned potentials"}, "ground_state": {"method": "r²SCAN", "program": "dft", "energy_above_hull_meV_per_atom": 3, "magnetic_order": "none"}, "notes_on_the_results": {"notes": ["The remaining notes are on the crystal's structure and ground state.", "Learned potentials relaxed some other structures of this formula and put them higher, and DFT didn't calculate them, so one may still be lower."]}, "run_times": {"this_property": ["r²SCAN relaxation in a fixed cell for the elastic constants, 5 runs (14 atoms, 4×4×4 k-mesh): from 12 s (4 steps) to 33 s (5 steps) on 16 vCPUs (AMD EPYC), summing to 2.0 min."]}}